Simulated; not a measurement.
{"material": "amorphous Si₆₅Y₃₅ oxide", "family": "silicate, aluminate and oxynitride glasses", "design": {"Al": 0, "Mg": 0, "Sr": 0, "La": 0, "Y": 35, "Sc": 0, "Ta": 0, "Ti": 0, "nitrogen": 0}, "nominal_atomic_percent": {"Si": 23.01, "Y": 12.39, "O": 64.6}, "method": "One small cell of this glass, which a learned potential quenched from the melt. r²SCAN in the DFT code relaxed the atoms without spin, in a cell whose volume the potential had set, and HSE06 was run on the result. A gap lies between a cell's highest filled and lowest empty levels at Γ, so tail and defect states count. The formation energy is from the elements' crystals and O₂ and N₂ molecules, with no correction. The quench is many orders of magnitude faster than any real melt's, and the glass has no hydrogen or pores, so a deposited film may be denser or lighter. This composition may crystallise or unmix when it is really melted.", "check_against_measurements": "None of these values has been checked against measurements.", "atoms_in_the_cell": {"O": 53, "Si": 19, "Y": 10}, "shows_crystalline_order": false, "formation_energy_ev_per_atom": -3.185, "r2scan_gap_ev": 4.933, "hse06_gap_ev": 6.022, "relaxation": {"converged": true, "steps": 8, "energy_change_ev": -0.122, "largest_force_left_ev_per_angstrom": 0.035}, "structure_from_the_learned_potential": {"cubic_cell_side_angstrom": 10.484, "positions_angstrom": {"O": [[8.442, 6.272, 9.14], [5.585, 4.773, 7.775], [9.295, 8.407, 8.205], [6.186, 1.435, 0.441], [3.486, 2.518, 9.622], [0.4, 9.36, 5.597], [5.318, 2.552, 5.107], [3.493, 9.177, 2.473], [4.017, 5.745, 5.702], [5.227, 1.212, 2.7], [0.655, 6.534, 8.59], [7.67, 3.807, 6.425], [3.788, 7.051, 1.001], [2.974, 6.479, 3.304], [6.029, 6.959, 2.614], [2.238, 4.282, 0.542], [1.232, 8.312, 3.331], [3.401, 3.09, 7.097], [7.882, 6.515, 4.329], [8.484, 9.75, 10.18], [6.181, 6.17, 0.068], [9.232, 0.581, 8.0], [0.329, 0.345, 2.042], [8.593, 7.07, 1.752], [5.858, 8.608, 0.582], [5.756, 9.763, 4.945], [1.832, 1.655, 4.781], [1.623, 6.888, 5.509], [4.101, 0.712, 6.488], [10.095, 4.756, 0.178], [2.67, 1.788, 1.553], [1.517, 7.781, 0.999], [3.028, 9.076, 5.189], [4.308, 7.032, 8.054], [5.907, 2.26, 7.647], [0.582, 9.813, 9.582], [2.47, 8.981, 7.972], [7.156, 3.202, 2.337], [1.89, 4.392, 4.636], [9.08, 6.42, 6.656], [0.492, 2.289, 0.23], [8.15, 0.665, 4.906], [6.14, 9.704, 8.348], [10.039, 2.847, 5.049], [7.772, 8.993, 3.286], [0.706, 2.946, 2.742], [7.534, 3.407, 9.16], [1.752, 1.156, 8.054], [6.35, 6.903, 6.528], [3.121, 10.255, 10.01], [4.715, 3.446, 1.324], [1.302, 3.683, 8.683], [7.99, 8.696, 5.833]], "Si": [[4.673, 2.203, 6.526], [0.812, 3.843, 10.256], [9.567, 9.803, 8.963], [5.401, 7.117, 1.114], [4.995, 6.029, 6.979], [7.865, 7.079, 5.849], [3.303, 3.056, 0.667], [7.347, 9.734, 4.736], [7.574, 7.371, 2.962], [2.62, 7.772, 2.283], [6.8, 3.696, 7.748], [2.636, 5.839, 4.772], [2.482, 2.623, 8.331], [2.025, 10.222, 8.871], [1.545, 8.445, 4.969], [0.981, 1.745, 1.692], [1.035, 3.023, 4.343], [5.897, 2.365, 1.759], [9.636, 6.78, 8.16]], "Y": [[8.009, 4.894, 0.335], [3.805, 0.452, 4.244], [10.307, 0.833, 6.002], [4.541, 9.123, 6.899], [10.208, 8.821, 1.66], [4.589, 10.309, 0.981], [7.184, 1.028, 9.074], [7.026, 7.987, 9.291], [2.444, 7.242, 9.467], [7.6, 2.799, 4.569]]}}, "structure_relaxed_by_dft": {"cubic_cell_side_angstrom": 10.484, "positions_angstrom": {"O": [[8.436, 6.268, 9.143], [5.56, 4.772, 7.777], [9.241, 8.416, 8.228], [6.197, 1.446, 0.436], [3.493, 2.508, 9.629], [0.398, 9.341, 5.62], [5.322, 2.544, 5.115], [3.499, 9.187, 2.504], [3.993, 5.661, 5.668], [5.23, 1.248, 2.703], [0.637, 6.565, 8.558], [7.642, 3.832, 6.429], [3.796, 7.07, 1.03], [2.966, 6.461, 3.305], [6.044, 6.933, 2.644], [2.221, 4.269, 0.53], [1.249, 8.304, 3.349], [3.416, 3.075, 7.09], [7.947, 6.537, 4.294], [8.532, 9.807, 10.202], [6.182, 6.208, 0.088], [9.24, 0.582, 7.992], [0.407, 0.33, 2.058], [8.577, 7.11, 1.706], [5.88, 8.631, 0.691], [5.751, 9.791, 4.924], [1.766, 1.652, 4.767], [1.628, 6.877, 5.519], [4.1, 0.692, 6.505], [10.086, 4.704, 0.152], [2.701, 1.82, 1.586], [1.529, 7.78, 0.999], [3.03, 9.069, 5.202], [4.261, 7.013, 7.971], [5.922, 2.244, 7.643], [0.596, 9.776, 9.55], [2.529, 8.987, 7.993], [7.163, 3.227, 2.314], [1.847, 4.377, 4.627], [9.055, 6.427, 6.653], [0.535, 2.243, 0.211], [8.148, 0.666, 4.907], [6.137, 9.704, 8.42], [9.985, 2.853, 5.004], [7.777, 9.004, 3.286], [0.675, 2.953, 2.71], [7.517, 3.435, 9.161], [1.787, 1.143, 8.061], [6.302, 6.863, 6.421], [3.069, 10.265, 10.087], [4.738, 3.471, 1.293], [1.305, 3.663, 8.666], [7.945, 8.69, 5.835]], "Si": [[4.685, 2.179, 6.532], [0.809, 3.803, 10.24], [9.583, 9.819, 8.954], [5.404, 7.127, 1.158], [4.966, 6.0, 6.927], [7.84, 7.073, 5.822], [3.314, 3.07, 0.668], [7.34, 9.738, 4.732], [7.581, 7.389, 2.942], [2.635, 7.767, 2.288], [6.778, 3.705, 7.749], [2.607, 5.814, 4.76], [2.5, 2.613, 8.332], [2.048, 10.227, 8.89], [1.552, 8.434, 4.988], [1.015, 1.738, 1.69], [0.98, 3.022, 4.316], [5.905, 2.381, 1.75], [9.61, 6.792, 8.148]], "Y": [[8.003, 4.899, 0.331], [3.779, 0.448, 4.244], [10.299, 0.827, 5.96], [4.59, 9.096, 6.874], [10.251, 8.823, 1.698], [4.586, 10.321, 1.01], [7.194, 1.031, 9.078], [7.116, 8.061, 9.463], [2.443, 7.244, 9.432], [7.58, 2.81, 4.57]]}}, "run_times": ["a learned potential's quench at 7 K/ps in LAMMPS, 4 melts to a run, 4 runs (401 to 404 atoms): 5,010 to 5,789 s each on 4 vCPUs (AMD EPYC).", "a learned potential's quench of 6 small cells in LAMMPS (79 atoms): 173 s on 4 vCPUs (AMD EPYC).", "r²SCAN relaxation, 6 runs (79 to 82 atoms): 19 to 78 s each on 16 vCPUs (AMD EPYC, Intel Xeon).", "r²SCAN single point, 6 runs (79 to 82 atoms): 6 to 10 s each on 16 vCPUs (AMD EPYC).", "HSE06 single point, 6 runs (79 to 82 atoms): 12 to 36 s each on 16 vCPUs (AMD EPYC)."]}